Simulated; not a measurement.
{"formula": "CsRbAt2O6", "space_group": "Pm", "property": "band gap", "method": {"name": "HSE06, without phonons or spin–orbit coupling, but for the values that name the coupling", "program": "dft", "known_error": "We have no test against measurement on compounds of Po or At, and in our tests on 56 of Tl, Pb or Bi, HSE06 without spin–orbit coupling missed the measured gap by 0.5 eV on average, and was usually too wide."}, "notes": ["The change that spin–orbit coupling makes to the gap is from HSE06 made self-consistent with it.", "In our tests on 16 gaps under 4 eV, HSE06 with the coupling was 0.2 eV narrower than measured on average, and it can be 1 eV narrower in an ionic crystal.", "Coordinates of k are in the reciprocal axes of the conventional cell.", "The remaining notes are on the crystal's structure and ground state.", "Nearly all the compounds of At from which the hull is built are copies of like elements' compounds, so a missing competing phase is likelier than usual.", "Spin–orbit coupling, left out unless a result names it, is strong in At. In our r²SCAN tests it raised four astatides' formation energies by 0.2 eV per At atom, lowered KAtF₄'s by as much, and narrowed the astatides' gaps by up to 0.9 eV."], "values": {"band_gap_eV": 2.8, "gap_type": "direct", "valence_top_at": "zone-boundary point k = (0.5, 0, 0)", "conduction_bottom_at": "zone-boundary point k = (0.5, 0, 0)", "least_direct_gap_eV": 2.8, "band_gap_with_spin_orbit_eV": 1.81, "least_direct_gap_with_spin_orbit_eV": 1.81}, "structure": {"cell": {"a": 4.498, "b": 6.427, "c": 6.428, "beta": 90.2}, "sites": [["Cs", "1a", 0, 0, 0], ["Rb", "1b", -0.0016, 0.5, 0.5039], ["At", "1a", 0.5155, 0, 0.5132], ["At", "1b", 0.4831, 0.5, 0.0158], ["O", "1a", 0.9482, 0, 0.4903], ["O", "1b", 0.0508, 0.5, 0.988], ["O", "2c", 0.4948, 0.2286, 0.7118], ["O", "2c", 0.5034, 0.277, 0.2197]], "relaxed_in": "r²SCAN", "starting_structure": "a guess, made by putting other elements into another crystal's structure, with its cell estimated from like compounds, by learned potentials and a fit to DFT's volumes"}, "ground_state": {"method": "r²SCAN", "program": "dft", "energy_above_hull_meV_per_atom": 4, "band_gap_eV": 2.27, "band_gap_with_spin_orbit_eV": 1.32, "magnetic_order": "none"}, "run_times": {"this_property": ["HSE06 single point with band energies, 2 runs (10 atoms): 10 s (24 k-points, bands at 2 k-points) and 52 s (54 k-points, bands at 1 k-point) on 16 vCPUs.", "HSE06+SOC single point with band energies (10 atoms, 24 k-points, bands at 2 k-points): 3.4 min on 16 vCPUs (Intel Xeon).", "Together these used 70 vCPU-minutes."]}}